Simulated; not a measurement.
{"property": "how strain changes a point defect's energies", "host": "wurtzite GaN", "formula": "GaN", "defect": "Zr on a site of Ga", "symbol": "Zr_Ga", "method": "Plane-wave PAW DFT, in a supercell of 156 sites with one k-point away from Γ, Gaussian smearing of 0.01 eV and no symmetry, at 0 K and without vibrations, dispersion or spin–orbit coupling. Each charge starts from its own lowest site, structure and spin, which a search of many sites, rebonded shapes and random moves had found in r²SCAN and HSE06, without strain and with an older build. HSE06 relaxed the atoms to 0.005 eV/Å without strain, and to 0.01 at each strain of the series. DD-r²SCAN and r²SCAN each moved the atoms again, without strain. Each method has its own lattice and elastic constants, and its cutoff's middle is 510 eV in HSE06, 570 eV in DD-r²SCAN and 570 eV in r²SCAN. DD-r²SCAN is a dielectric-dependent global hybrid on r²SCAN, whose 18.4% of exact exchange is the inverse of r²SCAN's optical permittivity. G₀W₀ gives only the slope of the host's gap, on r²SCAN's orbitals and lattice and among 6×6×2 k-points, and warned that its gap or screening isn't converged. Each relaxed cell was searched for lower electronic states. A strained one starts from the unstrained structure and magnetic order, so another form may come lower under strain. Dipoles come from the stress less the perfect supercell's, averaged over the defect's own symmetry. Charged formation energies have Kumagai and Oba's correction, with r²SCAN's static permittivity and its slope in the strain. Their dipoles take the band edge's own slope, in place of the program's estimated offset.", "known_error": "Against measurements, and as a share of their mean size, HSE06 missed the volumes of 12 dopants in Si, Ge, GaAs and diamond by 20% on average, the pressure shifts of 16 levels in Si, Ge, GaAs and InP by 19%, and the traceless dipoles of 6 defects in Si and diamond by 26%, with every clear sign right. Most of those levels' shifts are largely the band's own. No other host was checked, and so no oxide or nitride.", "definitions": "Strain and stress are positive in tension. The conventional cell's a lies along x and its b in the plane of x and y, and tensors are listed as xx, yy, zz, yz, xz and xy. The elastic dipole is minus the formation energy's slope in the strain, with the atoms' chemical potentials fixed. The relaxation volume is that energy's slope in the pressure, where 1 Å³ is 6.24 meV/GPa. It's the crystal's change of volume at a fixed number of sites. An atom's listed neighbours are only its nearest, and may leave out bonds that are over about a tenth longer. A charged defect's values depend on where its electrons go, and have the Fermi level tied to the valence band's top unless they name the conduction band. Where a strain splits either edge, dipoles and slopes take its mean, while the series takes the highest valence state and the lowest conduction one. Under biaxial strain the crystal is a film on the named plane with a free face, and under uniaxial stress a bar along the named direction with free sides, both by linear elasticity. The values hold only for the printed form and its copies under the host's symmetry. Any form on an unlike site or along an unlike bond (basal instead of along c, or the reverse) wasn't strained, though it can lie close in energy and have slopes of the other sign.", "notes": [], "host_crystal": {"space_group": "P6_3mc", "a_b_c_Å": {"HSE06": [3.185, 3.185, 5.178], "DD-r²SCAN": [3.171, 3.171, 5.157], "r²SCAN": [3.184, 3.184, 5.184]}, "volume_per_atom_Å3": {"HSE06": 11.37, "DD-r²SCAN": 11.23, "r²SCAN": 11.38}, "bulk_modulus_GPa": {"HSE06": 199, "DD-r²SCAN": 209, "r²SCAN": 196}, "elastic_constants_in_HSE06_GPa": {"C11": 368, "C12": 134, "C13": 96, "C33": 402, "C44": 101, "C66": 117}, "band_gap_eV": {"HSE06": 3.22, "DD-r²SCAN": 3.81, "r²SCAN": 2.37}, "gap_under_pressure_meV_per_GPa": {"HSE06": 38.6, "DD-r²SCAN": 37.6, "r²SCAN": 35.7, "G₀W₀": 46.2}, "dipole_to_add_per_unit_charge_for_the_conduction_band_in_HSE06_eV": [5.9, 5.9, 11.2, 0.0, 0.0, 0.0]}, "states": [{"charge": 1, "net_spin_μB": 0, "structure_in_HSE06": {"point_group_within_0.1_Å": "3m", "in_words": "One Zr has 4 N at 2.04 to 2.06 Å, and lies on a site of Ga, which in the perfect crystal has 4 neighbours at a mean 1.95 Å.", "nearest_atoms_Å": ["Zr 0.00 0.00 0.00", "N 0.00 1.95 -0.61", "N -1.69 -0.97 -0.61", "N 1.69 -0.97 -0.61", "N 0.00 0.00 2.06"]}, "Bader_charges_and_volumes_in_HSE06": "Zr +2.36 e and 11.6 Å³; the perfect host's Ga +1.69 e and 9.1 Å³; the perfect host's N -1.69 e and 13.7 Å³", "elastic_dipole_eV": {"HSE06": [11.7, 11.7, 5.2, 0.0, 0.0, 0.0], "DD-r²SCAN": [12.6, 12.6, 5.7, 0.0, 0.0, 0.0], "r²SCAN": [12.1, 12.1, 5.6, 0.0, 0.0, 0.0]}, "relaxation_volume_Å3": {"HSE06": 7.7, "DD-r²SCAN": 7.9, "r²SCAN": 8.1}, "relaxation_volume_with_the_Fermi_level_at_the_conduction_band_Å3": {"HSE06": 13.9, "DD-r²SCAN": 13.9, "r²SCAN": 13.8}, "slopes_of_the_formation_energy": {"meV_per_%_of_biaxial_strain": {"(0 0 1)": {"HSE06": -209, "DD-r²SCAN": -224, "r²SCAN": -217}}, "meV_per_%_of_strain_under_uniaxial_stress": {"[1 0 0]": {"HSE06": -71, "DD-r²SCAN": -75, "r²SCAN": -73}}}}], "agreement_of_the_methods": "Each of the defect's volumes and slopes has 3 methods. Of the 4 that aren't close to zero, they agree on every sign, and their range is a median 6% of the largest size.", "series_in_HSE06": {"hydrostatic_pressure": {"volume_change_%": [-1.5, 0.0, 1.5], "pressure_GPa": [3.09, 0.0, -2.88], "band_gap_eV": [3.341, 3.225, 3.11], "charge_+1": {"change_in_formation_energy_meV": [145, 0, -139], "the_same_at_the_conduction_band_meV": [261, 0, -254], "mean_distance_from_Zr_to_its_4_nearest_N_Å": [2.04, 2.047, 2.054]}}, "biaxial_strain_on_(0 0 1)": {"strain_%": [-2.0, -1.0, 0.0, 1.0, 2.0], "stress_GPa": [-9.77, -4.71, 0.0, 4.37, 8.4], "volume_change_per_unit_strain": 1.52, "band_gap_eV": [3.321, 3.282, 3.225, 3.094, 2.944], "rise_of_the_valence_top_beyond_its_mean_slope_meV": [15, 4, 0, 62, 137], "charge_+1": {"change_in_formation_energy_meV": [421, 210, 0, -150, -289], "the_same_at_the_conduction_band_meV": [517, 267, 0, -281, -570], "mean_distance_from_Zr_to_its_4_nearest_N_Å": [2.032, 2.039, 2.047, 2.055, 2.064]}}, "uniaxial_stress_along_[1 0 0]": {"strain_%": [-1.0, 0.0, 1.0], "stress_GPa": [-3.15, 0.0, 3.02], "volume_change_per_unit_strain": 0.52, "band_gap_eV": [3.206, 3.225, 3.166], "rise_of_the_valence_top_beyond_its_mean_slope_meV": [39, 0, 36], "charge_+1": {"change_in_formation_energy_meV": [108, 0, -38], "the_same_at_the_conduction_band_meV": [90, 0, -97], "mean_distance_from_Zr_to_its_4_nearest_N_Å": [2.044, 2.047, 2.05]}}}, "run_times": ["HSE06 relaxation and search for lower states of the perfect supercell, in the DFT code (156 atoms): 30 s on one H200.", "HSE06 relaxation and search for lower states, in the DFT code (156 atoms): 34 s on one H200.", "HSE06 relaxations and searches for lower states under strain of the perfect supercell, in the DFT code, 3 runs (156 atoms): 46 to 88 s each on one H200.", "HSE06 relaxations and searches for lower states under strain, in the DFT code (156 atoms): 180 s on one H200.", "DD-r²SCAN relaxation and search for lower states of the perfect supercell, in the DFT code (156 atoms): 40 s on one H200.", "DD-r²SCAN relaxation and search for lower states, in the DFT code (156 atoms): 45 s on one H200.", "r²SCAN relaxation and search for lower states of the perfect supercell, in the DFT code (156 atoms): 181 s on 8 vCPUs (AMD EPYC).", "r²SCAN relaxation and search for lower states, in the DFT code (156 atoms): 337 s on 8 vCPUs (AMD EPYC)."]}